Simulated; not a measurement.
{"series": "On δ-ZnCl₂(100), one Zn atom takes one PEt₃ after another", "what_changes": "their number", "about": "These values are gathered from the members' own records, and the series may have further members that aren't given here. A pair of members is compared in the methods that have both. The methods disagree on it if two put it in opposite orders, each by more than any stated margin, and it's otherwise too close to tell if one is within that margin. Signs are counted likewise. A percentage is null where the mean size is within the margin. Agreement between methods doesn't show that they're right.", "quantities": [{"quantity": "the energy to take up the last ligand, in eV", "methods_and_checks": ["A model of a step in thermal atomic layer etching. Materials and reagents are varied systematically, so this pair needn't be a known or workable etch. Each value is the energy of its equation's right side less the left, so a large positive one is a very unfavourable step. What isn't in square brackets is a gas. Each gas is the one written molecule, though some would condense or form dimers, as those of Al and Ga do strongly. Plane-wave PAW DFT, with no zero-point terms. Learned potentials proposed the structures, r²SCAN+rVV10 converged them, and any other method is a single point on those. RPBE has no dispersion term, so can put a state that dispersion binds, as it does a large adsorbed molecule, far too high. This sort of step hasn't been checked against measurements on surfaces. With two or more ligands on the atom, one search alone can miss a far lower form. "], "members": [{"member": "1", "note": "[surface] + PEt₃ → [Zn with 1 PEt₃]. PEt₃ is triethylphosphine.", "r²SCAN+rVV10": -1.29, "HSE06-D3(BJ)": -1.35, "rev-vdW-DF2": -1.17, "RPBE": -0.13, "ωB97M-V": -1.29}, {"member": "2", "note": "[Zn with 1 PEt₃] + PEt₃ → [Zn with 2 PEt₃]. PEt₃ is triethylphosphine.", "r²SCAN+rVV10": -0.82, "HSE06-D3(BJ)": -0.92, "rev-vdW-DF2": -0.75, "RPBE": 0.64, "ωB97M-V": -0.91}], "agreement": {"margin": 0.03, "all methods but RPBE": {"on_each_member's_sign": {"agree": 2, "disagree": 0}, "on_each_pair's_order": {"agree": 1, "disagree": 0}}, "all methods": {"on_each_member's_sign": {"agree": 1, "disagree": 1}, "on_each_pair's_order": {"agree": 1, "disagree": 0}}, "HSE06-D3(BJ) against r²SCAN+rVV10": {"on_each_member's_sign": {"agree": 2, "disagree": 0}, "on_each_pair's_order": {"agree": 1, "disagree": 0}, "mean_difference": -0.08, "mean_absolute_difference_as_percent_of_the_mean_size": 7.6, "mean_absolute_difference_in_changes_between_members_as_percent_of_their_mean_size": 8.5}, "rev-vdW-DF2 against r²SCAN+rVV10": {"on_each_member's_sign": {"agree": 2, "disagree": 0}, "on_each_pair's_order": {"agree": 1, "disagree": 0}, "mean_difference": 0.095, "mean_absolute_difference_as_percent_of_the_mean_size": 9.0, "mean_absolute_difference_in_changes_between_members_as_percent_of_their_mean_size": 10.6}, "ωB97M-V against r²SCAN+rVV10": {"on_each_member's_sign": {"agree": 2, "disagree": 0}, "on_each_pair's_order": {"agree": 1, "disagree": 0}, "mean_difference": -0.045, "mean_absolute_difference_as_percent_of_the_mean_size": 4.3, "mean_absolute_difference_in_changes_between_members_as_percent_of_their_mean_size": 19.1}, "RPBE against r²SCAN+rVV10": {"on_each_member's_sign": {"agree": 1, "disagree": 1}, "on_each_pair's_order": {"agree": 1, "disagree": 0}, "mean_difference": 1.31, "mean_absolute_difference_as_percent_of_the_mean_size": 124.2, "mean_absolute_difference_in_changes_between_members_as_percent_of_their_mean_size": 63.8}}}, {"quantity": "the energy for the atom to leave with its ligands, in eV", "methods_and_checks": ["A model of a step in thermal atomic layer etching. Materials and reagents are varied systematically, so this pair needn't be a known or workable etch. Each value is the energy of its equation's right side less the left, so a large positive one is a very unfavourable step. What isn't in square brackets is a gas. Each gas is the one written molecule, though some would condense or form dimers, as those of Al and Ga do strongly. Plane-wave PAW DFT, with no zero-point terms. Learned potentials proposed the structures, r²SCAN+rVV10 converged them, and any other method is a single point on those. RPBE has no dispersion term, so can put a state that dispersion binds, as it does a large adsorbed molecule, far too high. This sort of step hasn't been checked against measurements on surfaces. With two or more ligands on the atom, one search alone can miss a far lower form. "], "members": [{"member": "1", "note": "[Zn with 1 PEt₃] → [vacancy] + ZnCl₂(PEt₃). In r²SCAN+rVV10 the vacancy can heal by 0.8 eV.", "r²SCAN+rVV10": 2.57, "HSE06-D3(BJ)": 2.69, "rev-vdW-DF2": 2.3, "RPBE": 0.51, "ωB97M-V": 2.64}, {"member": "2", "note": "[Zn with 2 PEt₃] → [vacancy] + ZnCl₂(PEt₃)₂. In r²SCAN+rVV10 the vacancy can heal by 0.8 eV.", "r²SCAN+rVV10": 2.2, "HSE06-D3(BJ)": 2.44, "rev-vdW-DF2": 2.03, "RPBE": -0.56, "ωB97M-V": 2.44}], "agreement": {"margin": 0.03, "all methods but RPBE": {"on_each_member's_sign": {"agree": 2, "disagree": 0}, "on_each_pair's_order": {"agree": 1, "disagree": 0}}, "all methods": {"on_each_member's_sign": {"agree": 1, "disagree": 1}, "on_each_pair's_order": {"agree": 1, "disagree": 0}}, "HSE06-D3(BJ) against r²SCAN+rVV10": {"on_each_member's_sign": {"agree": 2, "disagree": 0}, "on_each_pair's_order": {"agree": 1, "disagree": 0}, "mean_difference": 0.18, "mean_absolute_difference_as_percent_of_the_mean_size": 7.5, "mean_absolute_difference_in_changes_between_members_as_percent_of_their_mean_size": 32.4}, "rev-vdW-DF2 against r²SCAN+rVV10": {"on_each_member's_sign": {"agree": 2, "disagree": 0}, "on_each_pair's_order": {"agree": 1, "disagree": 0}, "mean_difference": -0.22, "mean_absolute_difference_as_percent_of_the_mean_size": 9.2, "mean_absolute_difference_in_changes_between_members_as_percent_of_their_mean_size": 27.0}, "ωB97M-V against r²SCAN+rVV10": {"on_each_member's_sign": {"agree": 2, "disagree": 0}, "on_each_pair's_order": {"agree": 1, "disagree": 0}, "mean_difference": 0.155, "mean_absolute_difference_as_percent_of_the_mean_size": 6.5, "mean_absolute_difference_in_changes_between_members_as_percent_of_their_mean_size": 45.9}, "RPBE against r²SCAN+rVV10": {"on_each_member's_sign": {"agree": 1, "disagree": 1}, "on_each_pair's_order": {"agree": 1, "disagree": 0}, "mean_difference": -2.41, "mean_absolute_difference_as_percent_of_the_mean_size": 101.0, "mean_absolute_difference_in_changes_between_members_as_percent_of_their_mean_size": 189.2}}}, {"quantity": "the energy of the whole removal from this site, in eV", "methods_and_checks": ["A model of a step in thermal atomic layer etching. Materials and reagents are varied systematically, so this pair needn't be a known or workable etch. Each value is the energy of its equation's right side less the left, so a large positive one is a very unfavourable step. What isn't in square brackets is a gas. Each gas is the one written molecule, though some would condense or form dimers, as those of Al and Ga do strongly. Plane-wave PAW DFT, with no zero-point terms. Learned potentials proposed the structures, r²SCAN+rVV10 converged them, and any other method is a single point on those. RPBE has no dispersion term, so can put a state that dispersion binds, as it does a large adsorbed molecule, far too high. This sort of step hasn't been checked against measurements on surfaces. With two or more ligands on the atom, one search alone can miss a far lower form. "], "members": [{"member": "1", "note": "[surface] + PEt₃ → [vacancy] + ZnCl₂(PEt₃). In r²SCAN+rVV10 the vacancy can heal by 0.8 eV.", "r²SCAN+rVV10": 1.28, "HSE06-D3(BJ)": 1.34, "rev-vdW-DF2": 1.13, "RPBE": 0.38, "ωB97M-V": 1.36}, {"member": "2", "note": "[surface] + 2 PEt₃ → [vacancy] + ZnCl₂(PEt₃)₂. In r²SCAN+rVV10 the vacancy can heal by 0.8 eV.", "r²SCAN+rVV10": 0.1, "HSE06-D3(BJ)": 0.18, "rev-vdW-DF2": 0.1, "RPBE": -0.04, "ωB97M-V": 0.24}], "agreement": {"margin": 0.03, "all methods but RPBE": {"on_each_member's_sign": {"agree": 2, "disagree": 0}, "on_each_pair's_order": {"agree": 1, "disagree": 0}}, "all methods": {"on_each_member's_sign": {"agree": 1, "disagree": 1}, "on_each_pair's_order": {"agree": 1, "disagree": 0}}, "HSE06-D3(BJ) against r²SCAN+rVV10": {"on_each_member's_sign": {"agree": 2, "disagree": 0}, "on_each_pair's_order": {"agree": 1, "disagree": 0}, "mean_difference": 0.07, "mean_absolute_difference_as_percent_of_the_mean_size": 10.1, "mean_absolute_difference_in_changes_between_members_as_percent_of_their_mean_size": 1.7}, "rev-vdW-DF2 against r²SCAN+rVV10": {"on_each_member's_sign": {"agree": 2, "disagree": 0}, "on_each_pair's_order": {"agree": 1, "disagree": 0}, "mean_difference": -0.075, "mean_absolute_difference_as_percent_of_the_mean_size": 10.9, "mean_absolute_difference_in_changes_between_members_as_percent_of_their_mean_size": 12.7}, "ωB97M-V against r²SCAN+rVV10": {"on_each_member's_sign": {"agree": 2, "disagree": 0}, "on_each_pair's_order": {"agree": 1, "disagree": 0}, "mean_difference": 0.11, "mean_absolute_difference_as_percent_of_the_mean_size": 15.9, "mean_absolute_difference_in_changes_between_members_as_percent_of_their_mean_size": 5.1}, "RPBE against r²SCAN+rVV10": {"on_each_member's_sign": {"agree": 1, "disagree": 1}, "on_each_pair's_order": {"agree": 1, "disagree": 0}, "mean_difference": -0.52, "mean_absolute_difference_as_percent_of_the_mean_size": 75.4, "mean_absolute_difference_in_changes_between_members_as_percent_of_their_mean_size": 64.4}}}, {"quantity": "the energy of the whole removal from the bulk crystal, in eV", "methods_and_checks": ["A model of a step in thermal atomic layer etching. Materials and reagents are varied systematically, so this pair needn't be a known or workable etch. Each value is the energy of its equation's right side less the left, so a large positive one is a very unfavourable step. What isn't in square brackets is a gas. Each gas is the one written molecule, though some would condense or form dimers, as those of Al and Ga do strongly. Plane-wave PAW DFT, with no zero-point terms. Learned potentials proposed the structures, r²SCAN+rVV10 converged them, and any other method is a single point on those. RPBE has no dispersion term, so can put a state that dispersion binds, as it does a large adsorbed molecule, far too high. This sort of step hasn't been checked against measurements on surfaces. With two or more ligands on the atom, one search alone can miss a far lower form. "], "members": [{"member": "1", "note": "[Zn's share of the crystal] + PEt₃ → ZnCl₂(PEt₃).", "r²SCAN+rVV10": 0.31, "HSE06-D3(BJ)": 0.34, "rev-vdW-DF2": 0.21, "RPBE": -0.35, "ωB97M-V": 0.4}, {"member": "2", "note": "[Zn's share of the crystal] + 2 PEt₃ → ZnCl₂(PEt₃)₂.", "r²SCAN+rVV10": -0.87, "HSE06-D3(BJ)": -0.83, "rev-vdW-DF2": -0.81, "RPBE": -0.77, "ωB97M-V": -0.71}], "agreement": {"margin": 0.03, "all methods but RPBE": {"on_each_member's_sign": {"agree": 2, "disagree": 0}, "on_each_pair's_order": {"agree": 1, "disagree": 0}}, "all methods": {"on_each_member's_sign": {"agree": 1, "disagree": 1}, "on_each_pair's_order": {"agree": 1, "disagree": 0}}, "HSE06-D3(BJ) against r²SCAN+rVV10": {"on_each_member's_sign": {"agree": 2, "disagree": 0}, "on_each_pair's_order": {"agree": 1, "disagree": 0}, "mean_difference": 0.035, "mean_absolute_difference_as_percent_of_the_mean_size": 5.9, "mean_absolute_difference_in_changes_between_members_as_percent_of_their_mean_size": 0.8}, "rev-vdW-DF2 against r²SCAN+rVV10": {"on_each_member's_sign": {"agree": 2, "disagree": 0}, "on_each_pair's_order": {"agree": 1, "disagree": 0}, "mean_difference": -0.02, "mean_absolute_difference_as_percent_of_the_mean_size": 13.6, "mean_absolute_difference_in_changes_between_members_as_percent_of_their_mean_size": 13.6}, "ωB97M-V against r²SCAN+rVV10": {"on_each_member's_sign": {"agree": 2, "disagree": 0}, "on_each_pair's_order": {"agree": 1, "disagree": 0}, "mean_difference": 0.125, "mean_absolute_difference_as_percent_of_the_mean_size": 21.2, "mean_absolute_difference_in_changes_between_members_as_percent_of_their_mean_size": 5.9}, "RPBE against r²SCAN+rVV10": {"on_each_member's_sign": {"agree": 1, "disagree": 1}, "on_each_pair's_order": {"agree": 1, "disagree": 0}, "mean_difference": -0.28, "mean_absolute_difference_as_percent_of_the_mean_size": 64.4, "mean_absolute_difference_in_changes_between_members_as_percent_of_their_mean_size": 64.4}}}]}